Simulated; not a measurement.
{"material": "P6₃/mmc Zr₂InN(0001) on P6₃mc Al₄SiC₄(10-10)", "family": "metals on semiconductors and insulators", "design": {"substrate": "Al4SiC4", "film": "Zr2InN", "fit": 1}, "method": "One abrupt interface between two stoichiometric slabs in vacuum, at 0 K, with the film strained to the substrate. Indices are on the axes of each space group's standard setting. Each crystal was relaxed beforehand in r²SCAN+rVV10 in VASP. The learned potential PET-MAD ranked its faces and endings, and with D3 chose the arrangement, and but for magnetic metals and some other magnets set the film's thinning and inner displacements and each slab's far face, which DFT holds as they are. r²SCAN+rVV10 in our DFT code (PAW, 480 eV, dipole correction) relaxed up to 6 Å on each side of the interface, and the same atoms of each slab alone, for up to three pairs of endings. The values are those of the pair with the highest work of separation less the cost of its two cuts, which is the potential's less what the bare slabs gain in DFT. Band edges are those of the unstrained bulk crystals in HSE06, plus any spin–orbit shift from r²SCAN in VASP, lined up by the atoms' potentials in each slab's middle, and followed to the interface along any field there.", "check_against_measurements": {"summary": "The barriers were compared with published measurements on 249 pairs, whatever face was measured and with a pair's two barriers related by its measured gap, and were 0.45 eV off for electrons and 0.53 for holes (root mean square), with the largest misses on wide gaps. Their differences between two substrates under one metal beat predicting none, though for electrons only narrowly without the gaps of over 5 eV, but those between two metals on one substrate didn't: they were 0.44 eV off against 0.38, though 70% of those measured at 0.2 eV or more had the right sign. The works were compared with those of 62 pairs, mostly from liquid drops on ceramics or glass and then raised by 28% (the median by which the solid metals' calculated surface energies exceed their liquids' measured surface tensions), and were 0.76 J/m² too high on average, most of all on nitrides, SiC and diamond, and their differences were worse than predicting none (1.04 against 0.54 J/m²). The dipole is unchecked. Where two metals' barriers were calculated to differ by 0.65 eV or more, the measured difference was typically a third of that, so a ranking of metals is the calculation's, and may not hold in real contacts. The 25 electron barriers that were calculated at 0.6 eV or less, with 1.5 eV or more for holes, were 0.5 eV too low on average. About a fifth of the library was added after this comparison: most of its magnets, ordered alloys and semimetals, every crystal of over 24 atoms, and those with Pr, Nd or a noble gas. Eleven electron barriers with those metals, seven of them Cr's, were then 0.77 eV off, or 0.43 without Cr on BN, which was 2.2 eV too low. Three more were stopped unfinished.", "properties": {"electron barrier": {"bar": "missed, with an error in a change of substrate of 0.63 eV, against a bar of 0.40 and 1.31 for predicting no change", "least_change_taken_as_resolved": "0.65 eV"}, "hole barrier": {"bar": "missed, with an error in a change of substrate of 0.80 eV, against a bar of 0.40 and 1.71 for predicting no change", "least_change_taken_as_resolved": "0.8 eV"}}, "failed": {"a barrier's change between two metals on one substrate": "an error of 0.44 eV, against a bar of 0.40 and 0.38 for predicting no change", "work of separation": "an error in a change of 1.04 J/m², against a bar of 0.45 and 0.54 for predicting no change"}}, "known_limit": "Against measurements of liquid metals on crystals with a gap, this method's works of separation did worse than predicting no change. They are those of ideal, clean faces, and can be many times the measured ones, above all on diamond, SiC and nitrides.", "warnings": ["Nothing tests how far the two crystals would react in time, or whether this interface could be grown. Other faces, endings or oxygen contents can give very different values."], "caution": "Some of these results are doubtful; see the notes after them.", "substrate": {"formula": "Al4SiC4", "space_group": "P6_3mc", "lattice_lengths_A": [3.27, 3.27, 21.644], "face": "(10-10)", "cells_in_the_ending": 1, "outer_planes_before_relaxing": "Al₃C₂, Al₂Si₂C₄ at 0.9 Å, Al₃C₂ at 1.9 Å, Al₃C₂ at 2.8 Å", "on_the_relaxed_bare_face": "each element's outermost atom lies at a depth of 0.0 Å for C, 0.0 Å for Al and 1.1 Å for Si", "hse06_gap_eV": 1.93, "r2scan_rvv10_gap_without_spin_orbit_coupling_eV": 1.44, "spin_orbit_coupling_included": false, "bare_ionisation_energy_eV": 5.06, "bare_electron_affinity_eV": 3.13}, "film": {"formula": "Zr2InN", "space_group": "P6_3/mmc", "lattice_lengths_A": [3.285, 3.285, 14.876], "face": "(0001)", "cells_in_the_ending": 1, "outer_planes_before_relaxing": "Zr, N at 1.3 Å, Zr at 2.5 Å", "on_the_relaxed_bare_face": "each element's outermost atom lies at a depth of 0.0 Å for Zr, 1.3 Å for N and 5.0 Å for In", "note": "The lattice lengths are the unstrained crystal's, and the bare levels the strained film's.", "bare_work_function_eV": 4.6}, "fit": "8 cells of Zr₂InN(0001) on 1 of Al₄SiC₄(10-10), with [11-20] along [1-210], in 70.8 Å² and 208 atoms; the film is strained by −0.5% and −4.9% in the plane and +1.9% along its normal", "values": {"electron_barrier_eV": 0.19, "hole_barrier_eV": 1.74, "work_of_separation_J_per_m2": 3.38, "shortest_distance_across_A": 2.38, "interface_dipole_eV": 1.28}, "standard_errors": {}, "definitions": {"electron_barrier_eV": "The substrate's conduction edge less the Fermi level.", "hole_barrier_eV": "The Fermi level less the substrate's valence edge.", "work_of_separation_J_per_m2": "The energy to part the interface into two relaxed slabs, with the film still strained.", "shortest_distance_across_A": "The shortest distance between an atom of the substrate and one of the film.", "interface_dipole_eV": "How far joining raises the film's levels against the substrate's, from where a common vacuum level puts them."}, "search": ["the learned potential PET-MAD, with D3's dispersion, relaxed 32 placings of 2 pairs of endings, and has a work of separation of 3.37 J/m² for this one", "Al₄SiC₄ ends, before relaxing and in one cell of its face, in Al₃C₂, Al₂Si₂C₄ at 0.9 Å, Al₃C₂ at 1.9 Å, Al₃C₂ at 2.8 Å", "Zr₂InN ends, before relaxing and in one cell of its face, in Zr, N at 1.3 Å, Zr at 2.5 Å"], "other_endings": [], "bonding": "shortest distance across 2.38 Å (Zr–C, the film's atom first); contacts within 1.17 times their covalent radii and 0.7 Å of both atoms' shortest: Zr–C 12.7 per nm² at 2.38–2.74 Å, Zr–Al 18.4 per nm² at 2.59–3.21 Å, Zr–Si 4.2 per nm² at 3.01–3.24 Å", "structure": {"cell_A": [[3.27, 0.0, 0.0], [0.0, 21.644, 0.0], [0.0, 0.0, 50.4]], "symbols": "Al Al Al C C Al Al Si Si C C C C Al Al Al C C Al Al Al C C Al Al Si Si C C C C Al Al Al C C Al Al Al C C Al Al Si Si C C C C Al Al Al C C Al Al Al C C Al Al Si Si C C C C Al Al Al C C Al Al Al C C Al Al Si Si C C C C Al Al Al C C Al Al Al C C Al Al Si Si C C C C Al Al Al C C Al Al Al C C Al Al Si Si C C C C Al Al Al C C Al Al Al C C Al Al Si Si C C C C Al Al Al C C In Zr N Zr In Zr N Zr In Zr N Zr In Zr N Zr In Zr N Zr In Zr N Zr In Zr N Zr In Zr N Zr In Zr N Zr In Zr N Zr In Zr N Zr In Zr N Zr In Zr N Zr In Zr N Zr In Zr N Zr In Zr N Zr", "substrate_atoms": 144, "positions_from_the_learned_potential_A": [[3.27, 9.3, 7.11], [3.26, 4.3, 7.54], [3.27, 13.11, 7.39], [3.27, 6.15, 7.59], [3.27, 11.26, 7.09], [1.63, 21.41, 8.02], [1.63, 11.01, 8.08], [1.63, 17.73, 8.47], [1.63, 6.82, 8.16], [1.64, 19.44, 8.04], [1.63, 8.72, 7.93], [1.63, 14.05, 8.26], [1.63, 3.31, 8.27], [3.27, 19.76, 9.04], [3.27, 15.06, 9.07], [3.27, 2.26, 9.0], [3.27, 17.05, 9.15], [3.27, 0.3, 8.82], [1.63, 9.03, 9.91], [1.64, 4.34, 10.06], [1.64, 13.1, 10.09], [1.64, 6.32, 10.13], [1.63, 11.21, 10.01], [3.27, 0.04, 10.86], [3.27, 10.83, 10.95], [3.27, 17.68, 11.07], [3.27, 6.87, 10.99], [3.27, 19.52, 10.94], [3.27, 8.74, 10.92], [3.27, 14.15, 11.01], [3.27, 3.29, 10.99], [1.63, 19.9, 11.9], [1.63, 15.11, 11.93], [1.63, 2.33, 11.89], [1.63, 17.08, 11.93], [1.63, 0.39, 11.83], [0.0, 9.04, 12.85], [0.0, 4.31, 12.85], [0.0, 13.14, 12.85], [0.0, 6.26, 12.85], [0.0, 11.23, 12.85], [1.64, 0.05, 13.79], [1.64, 10.88, 13.79], [1.64, 17.68, 13.79], [1.64, 6.86, 13.79], [1.64, 19.54, 13.79], [1.64, 8.71, 13.79], [1.64, 14.15, 13.79], [1.64, 3.33, 13.79], [0.0, 19.86, 14.73], [0.0, 15.13, 14.73], [0.0, 2.32, 14.73], [0.0, 17.09, 14.73], [0.0, 0.41, 14.73], [1.64, 9.04, 15.68], [1.64, 4.31, 15.68], [1.64, 13.14, 15.68], [1.64, 6.26, 15.68], [1.64, 11.23, 15.68], [0.0, 0.05, 16.62], [0.0, 10.88, 16.62], [0.0, 17.68, 16.62], [0.0, 6.86, 16.62], [0.0, 19.54, 16.62], [0.0, 8.71, 16.62], [0.0, 14.15, 16.62], [0.0, 3.33, 16.62], [1.63, 19.86, 17.57], [1.63, 15.13, 17.57], [1.63, 2.32, 17.57], [1.63, 17.09, 17.57], [1.63, 0.41, 17.57], [0.0, 9.04, 18.51], [0.0, 4.31, 18.51], [0.0, 13.14, 18.51], [0.0, 6.26, 18.51], [0.0, 11.23, 18.51], [1.63, 0.05, 19.45], [1.63, 10.88, 19.45], [1.63, 17.68, 19.45], [1.63, 6.86, 19.45], [1.63, 19.54, 19.45], [1.63, 8.71, 19.45], [1.63, 14.15, 19.45], [1.63, 3.33, 19.45], [3.27, 19.86, 20.4], [3.27, 15.13, 20.4], [3.27, 2.32, 20.4], [3.27, 17.09, 20.4], [3.27, 0.41, 20.4], [1.64, 9.04, 21.34], [1.64, 4.31, 21.34], [1.64, 13.14, 21.34], [1.64, 6.26, 21.34], [1.64, 11.23, 21.34], [0.0, 0.05, 22.29], [0.0, 10.88, 22.29], [0.0, 17.68, 22.29], [0.0, 6.86, 22.29], [0.0, 19.54, 22.29], [0.0, 8.71, 22.29], [0.0, 14.15, 22.29], [0.0, 3.33, 22.29], [1.63, 19.86, 23.23], [1.63, 15.13, 23.23], [1.63, 2.32, 23.23], [1.63, 17.09, 23.23], [1.63, 0.41, 23.23], [0.0, 9.0, 24.26], [0.0, 4.36, 24.02], [0.0, 13.09, 24.03], [0.0, 6.32, 24.18], [0.0, 11.19, 24.26], [1.64, 21.64, 25.15], [1.64, 10.75, 25.26], [1.63, 17.66, 25.1], [1.64, 6.9, 25.15], [1.64, 19.54, 25.23], [1.64, 8.73, 25.38], [1.64, 14.14, 24.9], [1.64, 3.33, 24.92], [0.0, 19.85, 26.24], [0.0, 15.09, 25.83], [0.0, 2.29, 25.77], [3.27, 17.06, 26.01], [0.0, 0.37, 26.17], [1.64, 9.19, 27.48], [1.64, 4.29, 26.65], [1.64, 13.05, 26.52], [1.64, 6.2, 26.93], [1.64, 11.23, 27.22], [0.0, 1.01, 28.03], [0.0, 11.89, 28.18], [0.0, 17.34, 27.93], [0.0, 6.65, 27.93], [0.0, 19.25, 28.32], [3.27, 8.44, 28.59], [0.0, 13.93, 27.42], [0.0, 3.22, 27.53], [1.64, 20.31, 28.48], [1.64, 14.65, 28.45], [1.64, 3.1, 28.74], [1.64, 16.63, 28.73], [1.64, 0.56, 29.1], [0.01, 1.06, 43.31], [1.63, 1.95, 40.77], [0.0, 2.84, 39.5], [3.27, 1.04, 38.21], [1.64, 1.9, 35.7], [3.27, 1.04, 33.37], [0.0, 2.91, 32.12], [1.64, 1.92, 31.04], [1.64, 20.0, 43.31], [3.27, 20.89, 40.77], [1.64, 0.14, 39.5], [1.63, 19.98, 38.21], [0.0, 20.84, 35.7], [1.64, 19.93, 33.24], [1.64, 0.08, 32.13], [0.0, 20.98, 30.66], [0.01, 17.29, 43.31], [1.63, 18.18, 40.77], [0.0, 19.08, 39.5], [3.27, 17.27, 38.21], [1.64, 18.14, 35.7], [0.0, 17.29, 33.19], [0.0, 19.1, 31.87], [1.64, 18.27, 30.48], [1.64, 14.59, 43.31], [3.27, 15.47, 40.77], [1.64, 16.37, 39.5], [1.63, 14.57, 38.21], [0.0, 15.43, 35.7], [1.64, 14.59, 33.22], [1.64, 16.43, 31.89], [0.0, 15.6, 30.61], [0.01, 11.88, 43.31], [1.63, 12.77, 40.77], [0.0, 13.67, 39.5], [3.27, 11.86, 38.21], [1.64, 12.73, 35.7], [0.0, 11.85, 33.19], [0.0, 13.72, 31.93], [1.64, 12.78, 30.73], [1.64, 9.18, 43.31], [3.27, 10.06, 40.77], [1.64, 10.96, 39.5], [1.63, 9.16, 38.21], [0.0, 10.02, 35.7], [1.64, 9.15, 33.13], [1.64, 10.93, 31.87], [3.27, 10.0, 30.5], [0.01, 6.47, 43.31], [1.63, 7.36, 40.77], [0.0, 8.25, 39.5], [3.27, 6.45, 38.21], [1.64, 7.32, 35.7], [0.0, 6.51, 33.12], [0.0, 8.24, 31.79], [1.64, 7.37, 30.35], [1.64, 3.77, 43.31], [3.27, 4.65, 40.77], [1.64, 5.55, 39.5], [1.63, 3.74, 38.21], [0.0, 4.61, 35.7], [1.64, 3.85, 33.29], [1.64, 5.59, 31.83], [3.27, 4.62, 30.59]], "relaxed_positions_A": [[3.27, 9.3, 7.11], [3.26, 4.3, 7.54], [3.27, 13.11, 7.39], [3.27, 6.15, 7.59], [3.27, 11.26, 7.09], [1.63, 21.41, 8.02], [1.63, 11.01, 8.08], [1.63, 17.73, 8.47], [1.63, 6.82, 8.16], [1.64, 19.44, 8.04], [1.63, 8.72, 7.93], [1.63, 14.05, 8.26], [1.63, 3.31, 8.27], [3.27, 19.76, 9.04], [3.27, 15.06, 9.07], [3.27, 2.26, 9.0], [3.27, 17.05, 9.15], [3.27, 0.3, 8.82], [1.63, 9.03, 9.91], [1.64, 4.34, 10.06], [1.64, 13.1, 10.09], [1.64, 6.32, 10.13], [1.63, 11.21, 10.01], [3.27, 0.04, 10.86], [3.27, 10.83, 10.95], [3.27, 17.68, 11.07], [3.27, 6.87, 10.99], [3.27, 19.52, 10.94], [3.27, 8.74, 10.92], [3.27, 14.15, 11.01], [3.27, 3.29, 10.99], [1.63, 19.9, 11.9], [1.63, 15.11, 11.93], [1.63, 2.33, 11.89], [1.63, 17.08, 11.93], [1.63, 0.39, 11.83], [0.0, 9.04, 12.85], [0.0, 4.31, 12.85], [0.0, 13.14, 12.85], [0.0, 6.26, 12.85], [0.0, 11.23, 12.85], [1.64, 0.05, 13.79], [1.64, 10.88, 13.79], [1.64, 17.68, 13.79], [1.64, 6.86, 13.79], [1.64, 19.54, 13.79], [1.64, 8.71, 13.79], [1.64, 14.15, 13.79], [1.64, 3.33, 13.79], [0.0, 19.86, 14.73], [0.0, 15.13, 14.73], [0.0, 2.32, 14.73], [0.0, 17.09, 14.73], [0.0, 0.41, 14.73], [1.64, 9.04, 15.68], [1.64, 4.31, 15.68], [1.64, 13.14, 15.68], [1.64, 6.26, 15.68], [1.64, 11.23, 15.68], [0.0, 0.05, 16.62], [0.0, 10.88, 16.62], [0.0, 17.68, 16.62], [0.0, 6.86, 16.62], [0.0, 19.54, 16.62], [0.0, 8.71, 16.62], [0.0, 14.15, 16.62], [0.0, 3.33, 16.62], [1.63, 19.86, 17.57], [1.63, 15.13, 17.57], [1.63, 2.32, 17.57], [1.63, 17.09, 17.57], [1.63, 0.41, 17.57], [0.0, 9.04, 18.51], [0.0, 4.31, 18.51], [0.0, 13.14, 18.51], [0.0, 6.26, 18.51], [0.0, 11.23, 18.51], [1.63, 0.05, 19.45], [1.63, 10.88, 19.45], [1.63, 17.68, 19.45], [1.63, 6.86, 19.45], [1.63, 19.54, 19.45], [1.63, 8.71, 19.45], [1.63, 14.15, 19.45], [1.63, 3.33, 19.45], [3.27, 19.86, 20.4], [3.27, 15.13, 20.4], [3.27, 2.32, 20.4], [3.27, 17.09, 20.4], [3.27, 0.41, 20.4], [1.64, 9.04, 21.34], [1.64, 4.31, 21.34], [1.64, 13.14, 21.34], [1.64, 6.26, 21.34], [1.64, 11.23, 21.34], [0.0, 0.05, 22.29], [0.0, 10.88, 22.29], [0.0, 17.68, 22.29], [0.0, 6.86, 22.29], [0.0, 19.54, 22.29], [0.0, 8.71, 22.29], [0.0, 14.15, 22.29], [0.0, 3.33, 22.29], [1.63, 19.86, 23.23], [1.63, 15.13, 23.23], [1.63, 2.32, 23.23], [1.63, 17.09, 23.23], [1.63, 0.41, 23.23], [0.0, 9.02, 24.26], [0.0, 4.36, 24.04], [0.0, 13.1, 24.06], [0.0, 6.32, 24.18], [0.0, 11.19, 24.25], [1.64, 21.64, 25.17], [1.64, 10.76, 25.27], [1.63, 17.67, 25.12], [1.64, 6.91, 25.17], [1.64, 19.54, 25.21], [1.64, 8.74, 25.37], [1.64, 14.14, 24.92], [1.64, 3.33, 24.93], [0.0, 19.85, 26.24], [0.0, 15.09, 25.88], [0.0, 2.31, 25.8], [3.27, 17.06, 26.01], [0.0, 0.39, 26.19], [1.64, 9.19, 27.52], [1.64, 4.3, 26.68], [1.64, 13.07, 26.6], [1.64, 6.22, 26.95], [1.64, 11.23, 27.22], [0.0, 1.0, 28.08], [0.0, 11.78, 28.23], [0.0, 17.38, 27.96], [0.0, 6.66, 27.99], [0.0, 19.28, 28.27], [3.27, 8.47, 28.62], [0.0, 13.92, 27.49], [0.0, 3.24, 27.55], [1.64, 20.29, 28.51], [1.64, 14.67, 28.54], [1.64, 3.11, 28.79], [1.64, 16.68, 28.75], [1.64, 0.56, 29.14], [0.01, 1.05, 43.4], [1.63, 1.94, 40.86], [0.0, 2.84, 39.59], [3.27, 1.03, 38.3], [1.64, 1.9, 35.79], [3.27, 1.04, 33.43], [0.0, 2.9, 32.22], [1.64, 1.93, 31.09], [1.64, 19.99, 43.4], [3.27, 20.88, 40.86], [1.64, 0.13, 39.59], [1.63, 19.97, 38.3], [0.0, 20.84, 35.79], [1.64, 19.92, 33.29], [1.64, 0.08, 32.2], [0.0, 21.01, 30.69], [0.01, 17.28, 43.4], [1.63, 18.17, 40.86], [0.0, 19.07, 39.59], [3.27, 17.26, 38.3], [1.64, 18.13, 35.79], [0.0, 17.27, 33.26], [0.0, 19.12, 31.94], [1.64, 18.26, 30.59], [1.64, 14.58, 43.4], [3.27, 15.47, 40.86], [1.64, 16.36, 39.59], [1.63, 14.56, 38.3], [0.0, 15.42, 35.79], [1.64, 14.56, 33.28], [1.64, 16.43, 31.97], [0.0, 15.61, 30.68], [0.01, 11.87, 43.4], [1.63, 12.76, 40.86], [0.0, 13.66, 39.59], [3.27, 11.85, 38.3], [1.64, 12.72, 35.79], [0.0, 11.83, 33.24], [0.0, 13.74, 31.97], [1.64, 12.78, 30.8], [1.64, 9.17, 43.4], [3.27, 10.06, 40.86], [1.64, 10.95, 39.59], [1.63, 9.15, 38.3], [0.0, 10.01, 35.79], [1.64, 9.12, 33.2], [1.64, 10.89, 31.94], [3.27, 10.01, 30.61], [0.01, 6.46, 43.4], [1.63, 7.35, 40.86], [0.0, 8.25, 39.59], [3.27, 6.44, 38.3], [1.64, 7.31, 35.79], [0.0, 6.49, 33.18], [0.0, 8.22, 31.84], [1.64, 7.41, 30.4], [1.64, 3.76, 43.4], [3.27, 4.64, 40.86], [1.64, 5.54, 39.59], [1.63, 3.74, 38.3], [0.0, 4.6, 35.79], [1.64, 3.86, 33.35], [1.64, 5.63, 31.9], [3.27, 4.65, 30.72]], "largest_force_eV_per_A": 0.044}, "notes_on_the_results": {"warnings": ["The slab of Al₄SiC₄ carries a field, by which its levels are put 0.30 eV lower at the interface than in its middle. The values are less sure for that.", "Alone, the slab of Al₄SiC₄ has states deep in its gap, as a face that isn't fully reconstructed does. Its bare levels, the dipole and the work may therefore be far from a real surface's, and so may the line-up where the crystals hardly bond."]}, "run_times": ["structure search with the learned potential PET-MAD and D3 (208 atoms): 882 s on 16 vCPUs (AMD EPYC).", "r²SCAN+rVV10 potentials and edges of a bulk crystal in our DFT code (18 atoms): 5 s on 16 vCPUs (AMD EPYC).", "HSE06 band edges of a bulk crystal in our DFT code (18 atoms): 8 s on 16 vCPUs (AMD EPYC).", "r²SCAN+rVV10 relaxation of a slab in our DFT code, 3 runs (64 to 208 atoms): 115 to 830 s each on 16 vCPUs (AMD EPYC).", "r²SCAN+rVV10 single point of a slab in our DFT code, 3 runs (64 to 208 atoms): 76 to 425 s each on 16 vCPUs (AMD EPYC)."]}